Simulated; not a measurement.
{"series": "Ti at the Σ9 (221)[1-10] symmetric tilt boundary of fcc metals", "what_changes": "the host", "about": "These values are gathered from the members' own records, and the series may have further members that aren't given here. A pair of members is compared in the methods that have both. The methods disagree on it if two put it in opposite orders, each by more than any stated margin, and it's otherwise too close to tell if one is within that margin. Signs are counted likewise. A percentage is null where the mean size is within the margin. Agreement between methods doesn't show that they're right.", "quantities": [{"quantity": "segregation energy, in eV: the guest's lowest form at the boundary less its lowest in the bulk, so negative where it's bound", "methods_and_checks": ["r²SCAN relaxations, from a learned potential's search, with the other methods as single points on those structures, scaled to their own lattices. They're at 0 K, with one guest in a small periodic cell. In our tests on 14 cases in metals, twice the area moved the lowest segregation energy by 0.04 eV on average (6% of the mean size, and at most 0.20 eV), and the change in the work of separation by 0.05 eV on average (5% of the mean size, and at most 0.39 eV). Harder searches on other potentials found a form over 0.05 eV lower, in the bulk or at the boundary, in none of 40 random cases, and on the faces in 1 of 40. This sort missed its lab check, of segregation energies in metals. Differences between guests' enthalpies in one metal were off by 0.43 eV, or 139% of their measured size. The median of three of our higher-energy boundaries stood for a polycrystal. Ours is the lowest site's energy at 0 K, while a measurement is made hot, and averages over many sites."], "members": [{"member": "Cu", "r²SCAN": -0.23, "PBEsol": -0.24, "RPBE": -0.16}, {"member": "Rh", "r²SCAN": -0.18, "PBEsol": -0.18, "RPBE": -0.16}, {"member": "Ir", "r²SCAN": -0.23, "PBEsol": -0.21, "RPBE": -0.21}], "agreement": {"margin": 0.05, "all methods": {"on_each_member's_sign": {"agree": 3, "disagree": 0}, "on_each_pair's_order": {"agree": 0, "disagree": 0, "too_close_to_tell": 3}}, "PBEsol against r²SCAN": {"on_each_member's_sign": {"agree": 3, "disagree": 0}, "on_each_pair's_order": {"agree": 0, "disagree": 0, "too_close_to_tell": 3}, "mean_difference": 0.00333, "mean_absolute_difference_as_percent_of_the_mean_size": 4.7, "mean_absolute_difference_in_changes_between_members_as_percent_of_their_mean_size": null}, "RPBE against r²SCAN": {"on_each_member's_sign": {"agree": 3, "disagree": 0}, "on_each_pair's_order": {"agree": 0, "disagree": 0, "too_close_to_tell": 3}, "mean_difference": 0.0367, "mean_absolute_difference_as_percent_of_the_mean_size": 17.2, "mean_absolute_difference_in_changes_between_members_as_percent_of_their_mean_size": null}}}, {"quantity": "change in the ideal work of separation, in eV for each guest, when the boundary is parted into two free faces, with the guest in its lowest form on or just under either face", "methods_and_checks": ["r²SCAN relaxations, from a learned potential's search, with the other methods as single points on those structures, scaled to their own lattices. They're at 0 K, with one guest in a small periodic cell. In our tests on 14 cases in metals, twice the area moved the lowest segregation energy by 0.04 eV on average (6% of the mean size, and at most 0.20 eV), and the change in the work of separation by 0.05 eV on average (5% of the mean size, and at most 0.39 eV). Harder searches on other potentials found a form over 0.05 eV lower, in the bulk or at the boundary, in none of 40 random cases, and on the faces in 1 of 40. This sort passed its lab check, of the sign of a guest's effect on cohesion in metals. Most of those measurements are loose, and the size of the change is unchecked."], "members": [{"member": "Cu", "r²SCAN": -0.04, "PBEsol": -0.02, "RPBE": -0.08}, {"member": "Rh", "note": "In r²SCAN, on the faces, the cell without the guest is magnetic, which may be an artefact.", "r²SCAN": -0.26, "PBEsol": -0.27, "RPBE": -0.26}, {"member": "Ir", "r²SCAN": -0.35, "PBEsol": -0.32, "RPBE": -0.31}], "agreement": {"margin": 0.05, "all methods": {"on_each_member's_sign": {"agree": 2, "disagree": 0, "too_close_to_tell": 1}, "on_each_pair's_order": {"agree": 2, "disagree": 0, "too_close_to_tell": 1}}, "PBEsol against r²SCAN": {"on_each_member's_sign": {"agree": 2, "disagree": 0, "too_close_to_tell": 1}, "on_each_pair's_order": {"agree": 2, "disagree": 0, "too_close_to_tell": 1}, "mean_difference": 0.0133, "mean_absolute_difference_as_percent_of_the_mean_size": 9.2, "mean_absolute_difference_in_changes_between_members_as_percent_of_their_mean_size": 12.9}, "RPBE against r²SCAN": {"on_each_member's_sign": {"agree": 2, "disagree": 0, "too_close_to_tell": 1}, "on_each_pair's_order": {"agree": 2, "disagree": 0, "too_close_to_tell": 1}, "mean_difference": 0.0, "mean_absolute_difference_as_percent_of_the_mean_size": 12.3, "mean_absolute_difference_in_changes_between_members_as_percent_of_their_mean_size": 25.8}}}]}